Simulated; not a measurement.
{"formula": "Mn4Pt15Sn", "space_group": "P4/mmm", "property": "orbital make-up of the electronic states", "method": {"name": "r²SCAN, with Löwdin's projections of the states", "program": "our DFT code", "known_error": "In our tests on 61 crystals, our DFT code and VASP agreed within 0.05 eV on a centre and 1 point on a share nine times in ten, but another choice of orbitals often changes a share by 10 to 60% of itself, and typically moves a centre by 0.1 eV, or by 0.3 for an early metal's d and 0.7 for a metal's p."}, "notes": ["Our DFT code projects the states on free atoms' orbitals, made orthogonal by Löwdin's method, and our own script averages over energy, so counts and shares are approximate.", "A shell's centre is the mean energy of the middle 80% of its filled states, over all its element's atoms, and its marks are the means around their 10% and 90% points. Its count includes its share of the bonds, so a formally empty shell has one too.", "Energies are from the Fermi level, and states are counted down to −12 eV, or −17 for Sn 5s and Sn 5p. A shell may have gaps between its marks, so its centre is a mean and needn't be a level. Weight in a distant band can pull a mark far out, and the centre too.", "Densities of states are of both spins, and are converged to about 5%, except beside narrow peaks and in dips. Those at the Fermi level are averaged over about 0.1 eV, so beside a steep edge they take in its tail.", "The rest of the states lies in shells that aren't named, such as most elements' outer s, or in no orbital, as between the atoms. Most metals' empty p shells aren't projected on, so their neighbours' counts and shares take in part of that weight.", "These states are calculated without spin–orbit coupling, which would split Pt 5d and Sn 5p.", "The remaining notes are on the crystal's structure and ground state.", "r²SCAN can give a metal moments that are too large, or that the real one lacks, and can choose the wrong order."], "caution": "The crystal's structure or ground state is in some doubt; see the notes after the results.", "structure": {"cell": {"a": 3.932, "c": 19.696}, "sites": [["Mn", "2g", 0, 0, 0.2044], ["Mn", "2g", 0, 0, 0.4014], ["Pt", "1c", 0.5, 0.5, 0], ["Pt", "2e", 0, 0.5, 0.5], ["Pt", "2h", 0.5, 0.5, 0.2037], ["Pt", "2h", 0.5, 0.5, 0.4014], ["Pt", "4i", 0, 0.5, 0.1054], ["Pt", "4i", 0, 0.5, 0.3028], ["Sn", "1a", 0, 0, 0]], "relaxed_in": "r²SCAN", "starting_structure": "a guess, made by putting other elements into another crystal's structure, and relaxing or resizing it with learned potentials"}, "values": {"filled_shells": {"Mn 3d": {"electrons_per_atom": 5.5, "centre_eV": -2.84, "lower_mark_eV": -5.2, "upper_mark_eV": -0.9}, "Pt 5d": {"electrons_per_atom": 9.0, "centre_eV": -3.43, "lower_mark_eV": -5.9, "upper_mark_eV": -1.0}, "Sn 5s": {"electrons_per_atom": 1.4, "centre_eV": -8.15, "lower_mark_eV": -10.9, "upper_mark_eV": -1.1}, "Sn 5p": {"electrons_per_atom": 2.5, "centre_eV": -5.3, "lower_mark_eV": -7.8, "upper_mark_eV": -1.7}}, "states_at_the_fermi_level_per_eV_per_atom": 0.69, "mean_states_per_eV_per_atom_in_ranges_from_the_fermi_level": {"−1.5 to 0 eV": 1.02, "−0.3 to 0 eV": 0.73, "0 to 0.3 eV": 0.64, "0 to 1.5 eV": 0.33}, "shares_at_the_fermi_level_percent": {"Pt 5d": 81, "Mn 3d": 6, "Sn 5p": 1, "Sn 5s": 1, "the rest": 12}, "states_at_the_fermi_level_per_eV_per_atom_of_its_element": {"Mn 3d": 0.19, "Pt 5d": 0.74, "Sn 5s": 0.1, "Sn 5p": 0.12}}, "ground_state": {"method": "r²SCAN", "program": "our DFT code", "energy_above_hull_meV_per_atom": 6, "magnetic_order": "ferromagnetic", "kind_of_order_is_decided_in_this_method": false}, "notes_on_the_results": {"notes": ["Within 1.5 eV of the Fermi level the density of states, per eV and atom and averaged over about 0.1 eV, is highest (1.40) at −0.85 eV. Within 1.5 eV of the Fermi level it is lowest (0.14) at +1.00 eV.", "The remaining notes are on the crystal's structure and ground state.", "The magnetic order is undecided, since the lowest states are too close to rank with confidence."]}, "run_times": {"this_property": ["Our DFT code, r²SCAN single point with density of states (20 atoms, 243 k-points, 1,156-point k-mesh for the density of states, spin-polarised): 3.7 min on 16 vCPUs (Intel Xeon)."]}}